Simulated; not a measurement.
{"formula": "CuMn2Se2S2", "space_group": "F-43m", "property": "Bader charges", "method": {"name": "r²SCAN, with Bader's analysis of the density", "program": "our DFT code", "known_error": "In our tests on over 100 crystals, our DFT code's and VASP's mean charges of an element differed by 0.01 e in the median, and by about 0.3 e at most, in perchlorates, where our DFT code's match a calculation with all the electrons."}, "notes": ["Sites are numbered by element in the order of the structure's list, and are given only where an element's atoms differ by 0.05 e or more.", "A Bader charge is not an oxidation state: in a salt it's usually smaller, and in an alloy it also counts how the atoms share the space.", "Our own script averages the atoms' charges, and gives any maximum of the density on a bond between two like atoms of a non-metal or metalloid to those atoms.", "Electrons between the atoms, as in an electride, count as an atom's unless the density has a maximum there.", "The remaining notes are on the crystal's structure and ground state.", "Without a U, r²SCAN can turn an insulating sulfide or selenide with moments into a metal, as r²SCAN did GaV₄S₈ in our tests, though most such metals had no gap in HSE06 either.", "r²SCAN can give a metal moments that are too large, or that the real one lacks, and can choose the wrong order."], "caution": "The crystal's structure or ground state is in some doubt; see the notes after the results.", "structure": {"cell": {"a": 10.18}, "sites": [["Cu", "4a", 0, 0, 0], ["Cu", "4c", 0.25, 0.25, 0.25], ["Mn", "16e", 0.619, 0.619, 0.619], ["Se", "16e", 0.8677, 0.8677, 0.8677], ["S", "16e", 0.3814, 0.3814, 0.3814]], "relaxed_in": "r²SCAN", "starting_structure": "a guess, made by putting other elements into another crystal's structure, and relaxing or resizing it with learned potentials"}, "values": {"mean_charges_e": {"Cu": 0.55, "Mn": 1.26, "Se": -0.65, "S": -0.89}, "charges_of_unlike_sites_e": {"Cu1": 0.47, "Cu2": 0.63}, "mean_basin_volumes_Å3": {"Cu": 14.3, "Mn": 10.2, "Se": 25.2, "S": 23.4}}, "ground_state": {"method": "r²SCAN", "program": "our DFT code", "energy_above_hull_meV_per_atom": 8, "magnetic_order": "ferromagnetic"}, "notes_on_the_results": {"notes": ["The remaining notes are on the crystal's structure and ground state.", "The Mn ions lie on a symmetry axis and, by a rough count from the net moment, may have their d level partly filled, and no run started from a Jahn–Teller distortion that alternates from ion to ion. So r²SCAN could have missed a gap that needs such a distortion, or an order of the orbitals or charges."]}, "run_times": {"this_property": ["Our DFT code, r²SCAN single point with Bader charges (14 atoms, 8×8×8 k-mesh, spin-polarised): 45 s on 16 vCPUs (AMD EPYC)."]}}